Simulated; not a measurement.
{"property": "nucleation of a metal on a surface: a small cluster, flat against heaped", "metal": "W", "atoms": 3, "substrate": "bare tetragonal W₂N(001), of the β-Mo₂N type", "series": ["W clusters on bare tetragonal W₂N(001), of the β-Mo₂N type, by the number of atoms", "Clusters of 3 atoms on bare tetragonal W₂N(001), of the β-Mo₂N type, by the metal", "Clusters of 3 W atoms, by the substrate"], "slab": "The slab was cut from the bulk crystal, with 4 atomic layers. The lowest 2 are held at the bulk's places. Its cell has 96 atoms. This ordered crystal is a model of the cubic phase, whose N atoms are disordered. So a structure in which the slab's atoms have moved far can count some of that gain as binding.", "method": "Plane-wave PAW DFT, with a dipole correction, a 3×3 k-mesh and 0.15 eV of Gaussian smearing, from which the energies are extrapolated to none. PBEsol (cutoff 510 eV) chose the structures. r²SCAN+rVV10 (510 eV) and RPBE (510 eV) relaxed those again wherever they give a value, with no wider search. All are on r²SCAN+rVV10's lattice. In the DFT code each final energy had a search for lower electronic states with collinear spins, which doesn't try every magnetic order. There is no spin–orbit, zero-point or thermal term, and no vibrations were calculated. The free atom is in each method's lowest state, which needn't be the real atom's.", "search": "The learned potentials PET-MAD-S v1.6.0 and PET-OMat-S v1.0.0 (with D3) and a third one relaxed 370 random, grown and altered starts, and any that split or came within 4.3 Å of its periodic image was dropped. PBEsol at 450 eV on a 2×2 k-mesh shifted off Γ began to relax 12 of their low structures, and went on with 5, of which 2 had the full settings. A potential also chose some of the relaxations' steps, but every structure here ends on DFT's own forces (at most 0.06 eV/Å, or 0.08 in the other relaxed methods).", "definitions": "A cluster is heaped if an atom sits on top of others, or stands over 1.2 Å above one and clearly further from the slab, so an upright one counts. Any other is called flat, and can be tilted, puckered or even three-dimensional. Either may be a saddle. One under which a bond of the slab has parted counts apart, as reacted. Reactions, alloying and defects weren't searched for. But for their difference, the energies are of the lower of flat and heaped, and a positive binding is a gain.", "known_errors": "This method missed our own marks against measurements. In r²SCAN+rVV10, dimers' binding on metals had a median error of 47% (0.09 eV; always guessing the measured median gives 34%), too strong in 6 of 14, with the right sign in 10 of 11 changes over 0.1 eV. Lone atoms' binding, nearly all on metals, had a median error of 26% (0.53 eV; always guessing the measured median gives 15%), too strong in 21 of 26, with the right sign in 48 of 62 changes over 0.1 eV. Whether the flat cluster of six is the lower gave the observed wetting in 50 of 59 pairs, and wrongly said 'wets' in 9 and 'does not wet' in 0, while guessing that metals alone are wetted gets 50. No nitride, silica or passivated face was among these. A search of twice the effort from another seed, on 25 random pairs of this sort, ended over 0.1 eV lower for 8 of 129 structures and as much higher for 1 (by at most 1.2 eV, or 11% of that one's binding against free atoms). It found 6 forms that the first hadn't, and missed 3. With a denser mesh (and a metal one layer thicker) or a wider sheet, the binding per atom of 12 clusters of four against free atoms moved by at most 0.09 eV (2%). Heaped less flat moved by at most 0.11 eV (10% of its mean size), but for one case whose new search missed the lowest heap, by 2.0 eV.", "doubts": ["Some of these results are doubtful; see the notes after them."], "energies_eV": {"binding per atom, against lone adatoms": {"PBEsol": 0.64, "r²SCAN+rVV10": 0.7, "RPBE": 0.58}, "binding of the last atom, against a lone adatom": {"PBEsol": 1.41, "r²SCAN+rVV10": 1.43, "RPBE": 1.37}, "energy per atom over the bulk metal": {"PBEsol": 1.84, "r²SCAN+rVV10": 1.85, "RPBE": 1.92}, "binding per atom, against free atoms": {"PBEsol": 7.3, "r²SCAN+rVV10": 6.5, "RPBE": 5.74}}, "agreement_on_the_sign": {"binding per atom, against lone adatoms": "all 3 methods agree"}, "forms_not_found": {"heaped": "The potentials' search gave no heaped structure, so DFT tried none."}, "reacted_over_the_lowest_intact_in_PBEsol_eV": -2.77, "structures_in_PBEsol": {"surface_cell_ang": [[12.1, 0.0], [0.0, 12.1]], "flat": {"shape": "planar", "raised_atoms": 0, "distances_between_neighbours_ang": [2.56, 2.56], "each_atom's_nearest_in_the_slab_ang": ["N 1.97", "W 2.51, W 2.53, W 2.70, W 2.83", "W 2.51, W 2.53, W 2.70, W 2.82"], "heights_over_the_clean_slab's_highest_atom_but_H_ang": [1.51, 1.25, 1.25], "largest_move_of_a_slab_atom_but_H_ang": 0.47, "bader_charge_e": 0.05, "atoms'_Hirshfeld_moments_muB": [0.3, 0.1, 0.1], "moment_of_the_cell_muB": 0.7, "work_function_eV": 4.1, "binding_within_the_cluster_lifted_off_and_frozen_eV": 7.12, "binding_of_that_frozen_cluster_to_the_slab_eV": 14.79, "distance_to_its_periodic_image_ang": 9.6, "atoms_from_its_middle_ang": ["W -0.77 -0.77 0.18", "W -1.00 1.77 -0.09", "W 1.77 -1.00 -0.09"], "nearest_slab_atoms_ang": ["N -1.16 -1.16 -1.72", "W 0.86 0.86 -1.51", "W -2.54 0.49 -1.64", "W 0.49 -2.54 -1.64", "W 3.47 -2.49 -1.56", "W -2.49 3.47 -1.56", "W 3.63 0.48 -1.60", "W 0.48 3.63 -1.60", "W -2.64 -2.64 -1.55", "W -0.98 2.06 -3.31", "W 2.06 -0.98 -3.31", "N -4.10 2.07 -1.40", "N 2.07 -4.10 -1.40"]}, "reacted": {"shape": "planar", "distances_between_neighbours_ang": [2.56, 2.57, 3.11], "each_atom's_nearest_in_the_slab_ang": ["N 1.96", "N 1.96", "W 2.70, W 2.70, W 2.72, W 3.08"], "heights_over_the_clean_slab's_highest_atom_but_H_ang": [1.36, 1.36, 1.53], "slab_bonds_parted": {"N–W": 6}, "largest_move_of_a_slab_atom_but_H_ang": 1.75, "bader_charge_e": 0.57, "atoms'_Hirshfeld_moments_muB": [0.0, 0.0, 0.0], "moment_of_the_cell_muB": 0.0, "work_function_eV": 4.06, "distance_to_its_periodic_image_ang": 9.6, "atoms_from_its_middle_ang": ["W -0.62 1.58 -0.06", "W 1.58 -0.62 -0.06", "W -0.96 -0.96 0.11"], "nearest_slab_atoms_ang": ["N -0.86 3.51 -0.31", "N 3.51 -0.86 -0.31", "W 0.66 0.66 -1.95", "W -2.39 0.52 -1.63", "W 0.52 -2.39 -1.63", "W -2.40 -2.39 -1.70", "W 0.68 3.73 -1.63", "W 3.73 0.68 -1.63", "W -2.26 3.68 -1.66", "W 3.68 -2.26 -1.66"]}}, "lone_adatom": {"binding_against_the_free_atom_eV": {"PBEsol": 6.66, "r²SCAN+rVV10": 5.8, "RPBE": 5.16}, "in_PBEsol": {"each_atom's_nearest_in_the_slab_ang": ["W 2.53, W 2.53, W 2.60, W 2.60"], "heights_over_the_clean_slab's_highest_atom_but_H_ang": [1.24], "largest_move_of_a_slab_atom_but_H_ang": 0.12, "bader_charge_e": -0.14, "atoms'_Hirshfeld_moments_muB": [0.0], "moment_of_the_cell_muB": 0.0, "work_function_eV": 3.82}}, "free_atom's_unpaired_electrons": {"PBEsol": 6.0, "r²SCAN+rVV10": 6.0, "RPBE": 6.0}, "bulk_metal_cohesive_energy_eV": {"PBEsol": 9.14, "r²SCAN+rVV10": 8.35, "RPBE": 7.66}, "clean_slab_in_PBEsol": {"work_function_eV": 4.0}, "other_runs": "Those of the lone adatom, the clean slab and the other references are in this pair's record of two atoms, and each smaller cluster's in its own.", "notes_on_the_results": {"doubts": ["With 1, 2 and 3 W a reacted structure lies lower in PBEsol, so the intact ones that the energies use are only metastable.", "The clean slab is magnetic in r²SCAN+rVV10, which may be an artefact, and the energies there include whatever of that magnetism the metal quenches."]}, "run_times": ["relaxations with a learned potential, and not DFT, 3 runs (99 atoms): 1 to 22 s each on one shared H100.", "search for a cluster's structures on the learned potential PET-MAD-S v1.6.0 (99 atoms): 671 s on 8 vCPUs (Intel Xeon).", "search for a cluster's structures on the learned potential PET-OMat-S v1.0.0 (99 atoms): 434 s on 8 vCPUs (Intel Xeon).", "PBEsol points of a first look at a cluster, in the DFT code, 6 runs (99 atoms): 117 to 400 s each on 16 vCPUs (AMD EPYC, Intel Xeon).", "PBEsol points of a first look at a cluster (first steps chosen on PET-MAD-S v1.6.0, corrected to them), in the DFT code, 2 runs (99 atoms): 224 to 292 s each on 16 vCPUs (Intel Xeon).", "PBEsol points of a first look at a cluster (first steps chosen on PET-OMat-S v1.0.0, corrected to them), in the DFT code, 4 runs (99 atoms): 130 to 659 s each on 16 vCPUs (AMD EPYC, Intel Xeon).", "PBEsol points that relax a cluster, in the DFT code, 2 runs (99 atoms): 67 to 235 s each on 8 vCPUs (AMD EPYC, Intel Xeon).", "PBEsol points that relax a cluster (first steps chosen on PET-OMat-S v1.0.0, corrected to them), in the DFT code (99 atoms): 410 s on 16 vCPUs (AMD EPYC).", "PBEsol points that relax a cluster (first steps chosen on PET-OMat-S v1.0.0, corrected to them), in the DFT code (99 atoms): 951 s on 8 vCPUs (Intel Xeon).", "PBEsol points that relax a cluster (first steps chosen on PET-MAD-S v1.6.0, corrected to them), in the DFT code (99 atoms): 242 s on 8 vCPUs (Intel Xeon).", "PBEsol points that relax a cluster, with the search for lower states (first steps chosen on PET-OMat-S v1.0.0, corrected to them), in the DFT code (99 atoms): 788 s on 32 vCPUs (AMD EPYC).", "PBEsol points that relax a cluster, with the search for lower states (first steps chosen on PET-MAD-S v1.6.0, corrected to them), in the DFT code (99 atoms): 377 s on 32 vCPUs (AMD EPYC).", "r²SCAN+rVV10 points that relax a cluster, with the search for lower states (first steps chosen on PET-OMat-S v1.0.0, corrected to them), in the DFT code (99 atoms): 6,713 s on 32 vCPUs (Intel Xeon).", "RPBE points that relax a cluster, with the search for lower states (first steps chosen on PET-OMat-S v1.0.0, corrected to them), in the DFT code (99 atoms): 895 s on 32 vCPUs (AMD EPYC).", "PBEsol single points of a cluster lifted off its slab, with the search for lower states, in the DFT code (3 atoms): 29 s on 8 vCPUs (AMD EPYC)."]}